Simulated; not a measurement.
{"formula": "Sr3Cu4Sn4", "space_group": "Immm", "property": "orbital make-up of the electronic states", "method": {"name": "r²SCAN, with Löwdin's projections of the states", "program": "our DFT code", "known_error": "In our tests on 61 crystals, our DFT code and VASP agreed within 0.05 eV on a centre and 1 point on a share nine times in ten, but another choice of orbitals often changes a share by 10 to 60% of itself, and typically moves a centre by 0.1 eV, or by 0.3 for an early metal's d and 0.7 for a metal's p."}, "notes": ["Our DFT code projects the states on free atoms' orbitals, made orthogonal by Löwdin's method, and our own script averages over energy, so counts and shares are approximate.", "A shell's centre is the mean energy of the middle 80% of its filled states, over all its element's atoms, and its marks are the means around their 10% and 90% points. Its count includes its share of the bonds, so a formally empty shell has one too.", "Energies are from the Fermi level, and states are counted down to −12 eV, or −17 for Sn 5s and Sn 5p. A shell may have gaps between its marks, so its centre is a mean and needn't be a level. Weight in a distant band can pull a mark far out, and the centre too.", "Densities of states are of both spins, and are converged to about 5%, except beside narrow peaks and in dips. Those at the Fermi level are averaged over about 0.1 eV, so beside a steep edge they take in its tail.", "The rest of the states lies in shells that aren't named, such as most elements' outer s, or in no orbital, as between the atoms. Most metals' empty p shells aren't projected on, so their neighbours' counts and shares take in part of that weight.", "The empty d shell of Sr is projected on for the shares, and not for the counts.", "The d shell of Sr is wide enough to take in part of the neighbours' states, so its weight at the Fermi level can be too high.", "These states are calculated without spin–orbit coupling, which would split Sn 5p."], "values": {"filled_shells": {"Cu 3d": {"electrons_per_atom": 9.8, "centre_eV": -2.97, "lower_mark_eV": -3.6, "upper_mark_eV": -2.3}, "Sn 5s": {"electrons_per_atom": 1.6, "centre_eV": -7.37, "lower_mark_eV": -8.7, "upper_mark_eV": -2.9}, "Sn 5p": {"electrons_per_atom": 3.6, "centre_eV": -2.16, "lower_mark_eV": -4.5, "upper_mark_eV": -0.4}}, "states_at_the_fermi_level_per_eV_per_atom": 0.39, "mean_states_per_eV_per_atom_in_ranges_from_the_fermi_level": {"−1.5 to 0 eV": 0.54, "−0.3 to 0 eV": 0.44, "0 to 0.3 eV": 0.41, "0 to 1.5 eV": 0.33}, "shares_at_the_fermi_level_percent": {"Sn 5p": 53, "Sr 4d": 26, "Cu 3d": 11, "Sn 5s": 2, "the rest": 8}, "states_at_the_fermi_level_per_eV_per_atom_of_its_element": {"Sr 4d": 0.37, "Cu 3d": 0.11, "Sn 5s": 0.025, "Sn 5p": 0.57}}, "structure": {"cell": {"a": 4.553, "b": 4.585, "c": 26.079}, "sites": [["Sr", "2a", 0, 0, 0], ["Sr", "4j", 0.5, 0, 0.1535], ["Cu", "4i", 0, 0, 0.2494], ["Cu", "4j", 0.5, 0, 0.4002], ["Sn", "4i", 0, 0, 0.4453], ["Sn", "4j", 0.5, 0, 0.3007]], "relaxed_in": "r²SCAN", "starting_structure": "a guess, made by putting other elements into a known structure and scaling its cell"}, "ground_state": {"method": "r²SCAN", "program": "our DFT code", "energy_above_hull_meV_per_atom": 46, "magnetic_order": "none"}, "notes_on_the_results": {"notes": ["Within 1.5 eV of the Fermi level the density of states, per eV and atom and averaged over about 0.1 eV, is highest (0.64) at −0.50 eV. Within 1.5 eV of the Fermi level it is lowest (0.27) at +0.90 eV."]}, "run_times": {"this_property": ["Our DFT code, r²SCAN single point with density of states, 2 runs (11 atoms, 8×8×8 k-mesh, 15×15×15 k-mesh for the density of states): 65 to 70 s each on 16 vCPUs (AMD EPYC).", "Of these, the runs added for the analysis of the shells (methods run: r²SCAN) used 17 vCPU-minutes.", "Of these, the runs added for the analysis of the Fermi level (methods run: r²SCAN) used 19 vCPU-minutes.", "A calculation may also rest on runs that weren't added for it."]}}